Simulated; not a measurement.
{"formula": "FrCs8", "space_group": "I4/mmm", "property": "Bader charges", "method": {"name": "r²SCAN, with Bader's analysis of the density", "program": "our DFT code", "known_error": "In our tests on over 100 crystals, our DFT code's and VASP's mean charges of an element differed by 0.01 e in the median, and by about 0.3 e at most, in perchlorates, where our DFT code's match a calculation with all the electrons."}, "notes": ["A Bader charge is not an oxidation state: in a salt it's usually smaller, and in an alloy it also counts how the atoms share the space.", "Our own script averages the atoms' charges, and gives any maximum of the density on a bond between two like atoms of a non-metal or metalloid to those atoms.", "Electrons between the atoms, as in an electride, count as an atom's unless the density has a maximum there.", "The values leave out spin–orbit coupling.", "The remaining notes are on the crystal's structure and ground state.", "Nearly all the compounds of Fr from which the hull is built are copies of like elements' compounds, so a missing competing phase is likelier than usual."], "caution": "The crystal's structure or ground state is in some doubt; see the notes after the results.", "values": {"mean_charges_e": {"Fr": -0.45, "Cs": 0.06}, "mean_basin_volumes_Å3": {"Fr": 164.6, "Cs": 117.6}}, "structure": {"cell": {"a": 18.732, "c": 6.306}, "sites": [["Fr", "2a", 0, 0, 0], ["Cs", "8h", 0.3337, 0.3337, 0], ["Cs", "8i", 0.3335, 0, 0]], "relaxed_in": "r²SCAN", "starting_structure": "a guess, made by putting other elements into another crystal's structure, with its cell estimated from like compounds, by learned potentials and a fit to DFT's volumes"}, "ground_state": {"method": "r²SCAN", "program": "our DFT code", "energy_above_hull_meV_per_atom": 0, "magnetic_order": "none", "kind_of_order_is_decided_in_this_method": false}, "notes_on_the_results": {"notes": ["The remaining notes are on the crystal's structure and ground state.", "The crystal's relaxation moved far from the starting structure.", "A rougher run with a net moment of 1 μB held in the primitive cell lay 10.3 meV per atom lower, so a state with moments probably lies lower."]}, "run_times": {"this_property": ["Our DFT code, r²SCAN single point with Bader charges (9 atoms, 81 k-points): 46 s on 4 vCPUs (AMD EPYC)."]}}